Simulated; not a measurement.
{"formula": "MoO(P2O7)", "space_group": "C2/m", "property": "band gap", "method": {"name": "HSE06, without phonons or spin–orbit coupling, but for the values that name the coupling", "program": "dft", "known_error": "In our tests on 25 oxides of early transition metals to which it gave 2 to 4 eV, HSE06 missed the measured gap, mostly an edge of absorption, by 0.4 eV on average, and was usually too wide."}, "notes": ["Coordinates of k are in the reciprocal axes of the conventional cell."], "values": {"band_gap_eV": 2.72, "gap_type": "direct", "valence_top_at": "zone-boundary point k = (1, 0, 0)", "conduction_bottom_at": "zone-boundary point k = (1, 0, 0)", "least_direct_gap_eV": 2.72, "band_gap_with_spin_orbit_eV": 2.72}, "structure": {"cell": {"a": 15.203, "b": 5.151, "c": 6.902, "beta": 102.74}, "sites": [["Mo", "4i", 0.0976, 0, 0.2933], ["P", "4i", 0.3371, 0, 0.9534], ["P", "4i", 0.3421, 0, 0.3881], ["O", "4i", 0.0144, 0, 0.7583], ["O", "4i", 0.2392, 0, 0.8815], ["O", "4i", 0.2428, 0, 0.3633], ["O", "4i", 0.3747, 0, 0.1876], ["O", "8j", 0.1106, 0.2649, 0.1085], ["O", "8j", 0.1111, 0.2623, 0.5003]], "relaxed_in": "r²SCAN+rVV10", "starting_structure": "a guess, made by putting other elements into another crystal's structure, and relaxing or resizing it with learned potentials"}, "ground_state": {"method": "r²SCAN+rVV10", "program": "dft", "energy_above_hull_meV_per_atom": 0, "band_gap_eV": 1.71, "magnetic_order": "none"}, "notes_on_the_results": {"notes": ["Spin–orbit coupling doesn't change the gap in r²SCAN on this structure, and so is taken not to change HSE06's."]}, "run_times": {"this_property": ["HSE06 single point with band energies (22 atoms, 48 k-points, bands at 3 k-points): 36 s on 16 vCPUs (AMD EPYC).", "r²SCAN single point (22 atoms, 48 k-points): 13 s on 4 vCPUs (AMD EPYC).", "r²SCAN single point (22 atoms, 144 k-points): 7 s on 16 vCPUs (AMD EPYC).", "r²SCAN single point with band energies (22 atoms, 48 k-points, bands at 77 k-points): 11 s on 16 vCPUs (AMD EPYC).", "r²SCAN single point with band energies (22 atoms, 48 k-points, bands at 5 k-points): 10 s on 4 vCPUs (AMD EPYC).", "r²SCAN+SOC single point with band energies (22 atoms, 48 k-points, with a search for the band edges over many further k-points): 27 s on 16 vCPUs (AMD EPYC).", "Together these used 23 vCPU-minutes.", "Of these, the runs added for a study of the band edges with spin–orbit coupling (methods run: r²SCAN, r²SCAN+SOC) used 14 vCPU-minutes.", "A calculation may also rest on runs that weren't added for it."]}}